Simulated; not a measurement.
{"series": "Diffusion of Li along grain boundaries of Rh (fcc)", "what_changes": "the boundary", "about": "These values are gathered from the members' own records, and the series may have further members that aren't given here. A pair of members is compared in the methods that have both. The methods disagree on it if two put it in opposite orders, each by more than any stated margin, and it's otherwise too close to tell if one is within that margin. Signs are counted likewise. A percentage is null where the mean size is within the margin. Agreement between methods doesn't show that they're right.", "quantities": [{"quantity": "activation energy in the easiest direction, in eV", "methods_and_checks": ["r²SCAN forms and saddles in the DFT code, from a learned potential's search, with the other methods as single points on those structures, scaled to their own lattices. They're at 0 K, with one defect in a small periodic cell. Each activation energy counts from the lowest state in its own cell, so a boundary that binds the mover can have a higher one than the crystal and still carry more. H, B, C, N and O were made to travel only as interstitials. This sort missed its lab check, of activation energies in metals. Differences between guests in one metal were off by 0.41 eV, or 148% of their measured size. Differences between metals' self-diffusion were off by 0.50 eV, or 54% of their measured size. Most guests' measurements are of the triple product, which includes segregation, and were compared with the route's top over the guest in the perfect crystal. The median of three of our higher-energy boundaries stood for a polycrystal. Each was taken in its easiest direction, though a real polycrystal needs the harder ones too."], "members": [{"member": "Σ11 (113)[1-10] symmetric tilt boundary", "r²SCAN": 2.36, "PBEsol": 2.64, "RPBE": 2.19}, {"member": "Σ5 (210)[001] symmetric tilt boundary", "note": "For Li in place of Rh, with one Rh vacancy, at the boundary: in this narrow cell it can travel through its periodic image, by a closed row of displaced atoms or by leaving a part of itself behind, which is no lone defect's route. Such forms, and the hops whose proposed paths do so, were set aside. ", "r²SCAN": 1.37, "PBEsol": 1.53, "RPBE": 1.35}, {"member": "Σ5 (310)[001] symmetric tilt boundary", "note": "For Li as an interstitial, or on a site beside an interstitial Rh atom, at the boundary: its highest hop along [001] moves 6 atoms at once, by 10.3 Å in all, in a cell only 9.7 Å wide, so its barrier may depend on that width.", "r²SCAN": 1.48, "PBEsol": 1.56, "RPBE": 1.39}], "agreement": {"margin": 0.05, "all methods": {"on_each_member's_sign": {"agree": 3, "disagree": 0}, "on_each_pair's_order": {"agree": 2, "disagree": 0, "too_close_to_tell": 1}}, "PBEsol against r²SCAN": {"on_each_member's_sign": {"agree": 3, "disagree": 0}, "on_each_pair's_order": {"agree": 2, "disagree": 0, "too_close_to_tell": 1}, "mean_difference": 0.173, "mean_absolute_difference_as_percent_of_the_mean_size": 10.0, "mean_absolute_difference_in_changes_between_members_as_percent_of_their_mean_size": 20.2}, "RPBE against r²SCAN": {"on_each_member's_sign": {"agree": 3, "disagree": 0}, "on_each_pair's_order": {"agree": 2, "disagree": 0, "too_close_to_tell": 1}, "mean_difference": -0.0933, "mean_absolute_difference_as_percent_of_the_mean_size": 5.4, "mean_absolute_difference_in_changes_between_members_as_percent_of_their_mean_size": 15.2}}}, {"quantity": "segregation energy of the lowest state, in eV (negative where it's bound)", "methods_and_checks": ["r²SCAN forms and saddles in the DFT code, from a learned potential's search, with the other methods as single points on those structures, scaled to their own lattices. They're at 0 K, with one defect in a small periodic cell. Each activation energy counts from the lowest state in its own cell, so a boundary that binds the mover can have a higher one than the crystal and still carry more. H, B, C, N and O were made to travel only as interstitials. This sort missed its lab check, of activation energies in metals. Differences between guests in one metal were off by 0.41 eV, or 148% of their measured size. Differences between metals' self-diffusion were off by 0.50 eV, or 54% of their measured size. Most guests' measurements are of the triple product, which includes segregation, and were compared with the route's top over the guest in the perfect crystal. The median of three of our higher-energy boundaries stood for a polycrystal. Each was taken in its easiest direction, though a real polycrystal needs the harder ones too."], "members": [{"member": "Σ11 (113)[1-10] symmetric tilt boundary", "r²SCAN": -0.13, "PBEsol": -0.16, "RPBE": -0.13}, {"member": "Σ5 (210)[001] symmetric tilt boundary", "note": "For Li in place of Rh, with one Rh vacancy, at the boundary: in this narrow cell it can travel through its periodic image, by a closed row of displaced atoms or by leaving a part of itself behind, which is no lone defect's route. Such forms, and the hops whose proposed paths do so, were set aside. ", "r²SCAN": -0.21, "PBEsol": -0.34, "RPBE": -0.24}, {"member": "Σ5 (310)[001] symmetric tilt boundary", "note": "For Li as an interstitial, or on a site beside an interstitial Rh atom, at the boundary: its highest hop along [001] moves 6 atoms at once, by 10.3 Å in all, in a cell only 9.7 Å wide, so its barrier may depend on that width.", "r²SCAN": -0.3, "PBEsol": -0.34, "RPBE": -0.32}], "agreement": {"margin": 0.05, "all methods": {"on_each_member's_sign": {"agree": 3, "disagree": 0}, "on_each_pair's_order": {"agree": 2, "disagree": 0, "too_close_to_tell": 1}}, "PBEsol against r²SCAN": {"on_each_member's_sign": {"agree": 3, "disagree": 0}, "on_each_pair's_order": {"agree": 2, "disagree": 0, "too_close_to_tell": 1}, "mean_difference": -0.0667, "mean_absolute_difference_as_percent_of_the_mean_size": 31.3, "mean_absolute_difference_in_changes_between_members_as_percent_of_their_mean_size": 58.8}, "RPBE against r²SCAN": {"on_each_member's_sign": {"agree": 3, "disagree": 0}, "on_each_pair's_order": {"agree": 3, "disagree": 0}, "mean_difference": -0.0167, "mean_absolute_difference_as_percent_of_the_mean_size": 7.8, "mean_absolute_difference_in_changes_between_members_as_percent_of_their_mean_size": 17.6}}}, {"quantity": "activation energy in the easiest direction less the perfect crystal's, in eV", "methods_and_checks": ["r²SCAN forms and saddles in the DFT code, from a learned potential's search, with the other methods as single points on those structures, scaled to their own lattices. They're at 0 K, with one defect in a small periodic cell. Each activation energy counts from the lowest state in its own cell, so a boundary that binds the mover can have a higher one than the crystal and still carry more. H, B, C, N and O were made to travel only as interstitials. This sort missed its lab check, of activation energies in metals. Differences between guests in one metal were off by 0.41 eV, or 148% of their measured size. Differences between metals' self-diffusion were off by 0.50 eV, or 54% of their measured size. Most guests' measurements are of the triple product, which includes segregation, and were compared with the route's top over the guest in the perfect crystal. The median of three of our higher-energy boundaries stood for a polycrystal. Each was taken in its easiest direction, though a real polycrystal needs the harder ones too."], "members": [{"member": "Σ11 (113)[1-10] symmetric tilt boundary", "r²SCAN": -1.1, "PBEsol": -1.14, "RPBE": -1.04}, {"member": "Σ5 (210)[001] symmetric tilt boundary", "note": "For Li in place of Rh, with one Rh vacancy, at the boundary: in this narrow cell it can travel through its periodic image, by a closed row of displaced atoms or by leaving a part of itself behind, which is no lone defect's route. Such forms, and the hops whose proposed paths do so, were set aside. ", "r²SCAN": -2.1, "PBEsol": -2.25, "RPBE": -1.88}, {"member": "Σ5 (310)[001] symmetric tilt boundary", "note": "For Li as an interstitial, or on a site beside an interstitial Rh atom, at the boundary: its highest hop along [001] moves 6 atoms at once, by 10.3 Å in all, in a cell only 9.7 Å wide, so its barrier may depend on that width.", "r²SCAN": -1.99, "PBEsol": -2.22, "RPBE": -1.83}], "agreement": {"margin": 0.05, "all methods": {"on_each_member's_sign": {"agree": 3, "disagree": 0}, "on_each_pair's_order": {"agree": 2, "disagree": 0, "too_close_to_tell": 1}}, "PBEsol against r²SCAN": {"on_each_member's_sign": {"agree": 3, "disagree": 0}, "on_each_pair's_order": {"agree": 2, "disagree": 0, "too_close_to_tell": 1}, "mean_difference": -0.14, "mean_absolute_difference_as_percent_of_the_mean_size": 8.1, "mean_absolute_difference_in_changes_between_members_as_percent_of_their_mean_size": 19.0}, "RPBE against r²SCAN": {"on_each_member's_sign": {"agree": 3, "disagree": 0}, "on_each_pair's_order": {"agree": 2, "disagree": 0, "too_close_to_tell": 1}, "mean_difference": 0.147, "mean_absolute_difference_as_percent_of_the_mean_size": 8.5, "mean_absolute_difference_in_changes_between_members_as_percent_of_their_mean_size": 16.0}}}, {"quantity": "activation energy of that mover's dilute flux in the easiest direction less the perfect crystal's, in eV (with the segregation energy counted)", "methods_and_checks": ["r²SCAN forms and saddles in the DFT code, from a learned potential's search, with the other methods as single points on those structures, scaled to their own lattices. They're at 0 K, with one defect in a small periodic cell. Each activation energy counts from the lowest state in its own cell, so a boundary that binds the mover can have a higher one than the crystal and still carry more. H, B, C, N and O were made to travel only as interstitials. This sort missed its lab check, of activation energies in metals. Differences between guests in one metal were off by 0.41 eV, or 148% of their measured size. Differences between metals' self-diffusion were off by 0.50 eV, or 54% of their measured size. Most guests' measurements are of the triple product, which includes segregation, and were compared with the route's top over the guest in the perfect crystal. The median of three of our higher-energy boundaries stood for a polycrystal. Each was taken in its easiest direction, though a real polycrystal needs the harder ones too."], "members": [{"member": "Σ11 (113)[1-10] symmetric tilt boundary", "r²SCAN": -1.24, "PBEsol": -1.3, "RPBE": -1.17}, {"member": "Σ5 (210)[001] symmetric tilt boundary", "note": "For Li in place of Rh, with one Rh vacancy, at the boundary: in this narrow cell it can travel through its periodic image, by a closed row of displaced atoms or by leaving a part of itself behind, which is no lone defect's route. Such forms, and the hops whose proposed paths do so, were set aside. ", "r²SCAN": -2.31, "PBEsol": -2.59, "RPBE": -2.12}, {"member": "Σ5 (310)[001] symmetric tilt boundary", "note": "For Li as an interstitial, or on a site beside an interstitial Rh atom, at the boundary: its highest hop along [001] moves 6 atoms at once, by 10.3 Å in all, in a cell only 9.7 Å wide, so its barrier may depend on that width.", "r²SCAN": -2.29, "PBEsol": -2.56, "RPBE": -2.15}], "agreement": {"margin": 0.05, "all methods": {"on_each_member's_sign": {"agree": 3, "disagree": 0}, "on_each_pair's_order": {"agree": 2, "disagree": 0, "too_close_to_tell": 1}}, "PBEsol against r²SCAN": {"on_each_member's_sign": {"agree": 3, "disagree": 0}, "on_each_pair's_order": {"agree": 2, "disagree": 0, "too_close_to_tell": 1}, "mean_difference": -0.203, "mean_absolute_difference_as_percent_of_the_mean_size": 10.4, "mean_absolute_difference_in_changes_between_members_as_percent_of_their_mean_size": 20.6}, "RPBE against r²SCAN": {"on_each_member's_sign": {"agree": 3, "disagree": 0}, "on_each_pair's_order": {"agree": 2, "disagree": 0, "too_close_to_tell": 1}, "mean_difference": 0.133, "mean_absolute_difference_as_percent_of_the_mean_size": 6.8, "mean_absolute_difference_in_changes_between_members_as_percent_of_their_mean_size": 11.2}}}]}